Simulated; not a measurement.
{"series": "Wet etching by HF₂⁻, with 1 further water molecule: M(OH)₂ with two M′H₃ groups, one of which leaves", "what_changes": "the elements M and M′", "about": "These values are gathered from the members' own records, and the series may have further members that aren't given here. A pair of members is compared in the methods that have both. The methods disagree on it if two put it in opposite orders, each by more than any stated margin, and it's otherwise too close to tell if one is within that margin. Signs are counted likewise. A percentage is null where the mean size is within the margin. Agreement between methods doesn't show that they're right.", "quantities": [{"quantity": "the free-energy barrier at 25 °C, in kJ/mol, as the largest rise from the separate reactants, their complex or an intermediate", "methods_and_checks": ["Each cluster is a free molecule, whose name gives the bond that breaks after a dash, or as atoms 1 and 2 of its SMILES, and one step's rate isn't a film's etch rate. The functionals' values are def2-TZVPD single points by PySCF 2.15.1, in SMD water unless another continuum is named, on B3LYP-D4's structures, which a learned potential proposed, and with B3LYP-D4's vibrations. Any CCSD(T) is Psi4 1.11's DLPNO, with MP2's correction to the basis limit and ωB97M-V's solvation. The separate reactants are the cluster alone, and the etchant with its waters, each at 1 mol/L but for water, which is pure. Every method's barrier is along the path whose top is the lowest found by ωB97M-V, though it may start from a minimum beside that path, and every method's highest free energy is on that same path, which needn't be the lowest by the other methods. These calculations missed their check against measurements. ωB97M-V's barriers are 13 kJ/mol (17%) off on average for molecules in water, and order 49 of 53 clearly different pairs rightly, but its differences are about as far off as the measured ones are large. Against films' etch rates it's 27 kJ/mol (30%) off for Si, Ge and their compounds, and 44 (54%) too low for metals' oxides. It orders only 24 of 35 clear pairs of films rightly, and wrongly makes nitride faster than silica in dilute HF, and Ge slower than Si in H₂O₂.", "The continuum alone hydrates a small ion too weakly, so with few waters the separate reactants lie too high, by tens of kJ/mol where there are none, and the levels above them are too low. The barrier can still be much higher, with so little water to carry a proton or hydrate the group that leaves."], "members": [{"member": "Si(SiH₃)(OH)₂–SiH₃", "note": "Associative. Its record lists a doubt.", "ωB97M-V": 51.7, "PBE0-D3(BJ)": 58.5, "r²SCAN-D4": 54.8, "LC-ωPBE-D3(BJ)": 77.1, "CCSD(T)": 57.2, "ωB97M-V in C-PCM": 47.8}, {"member": "Si(GeH₃)(OH)₂–GeH₃", "note": "Associative.", "ωB97M-V": 45.2, "PBE0-D3(BJ)": 51.6, "r²SCAN-D4": 44.2, "LC-ωPBE-D3(BJ)": 64.2, "ωB97M-V in C-PCM": 43.6}, {"member": "Ge(SiH₃)(OH)₂–SiH₃", "note": "Associative. Its record lists a doubt.", "ωB97M-V": 129.8, "PBE0-D3(BJ)": 131.9, "r²SCAN-D4": 127.1, "LC-ωPBE-D3(BJ)": 149.9, "CCSD(T)": 139.7, "ωB97M-V in C-PCM": 124.7}, {"member": "Ge(GeH₃)(OH)₂–GeH₃", "note": "Associative.", "ωB97M-V": 112.8, "PBE0-D3(BJ)": 112.9, "r²SCAN-D4": 105.7, "LC-ωPBE-D3(BJ)": 131.5, "ωB97M-V in C-PCM": 110.7}], "agreement": {"margin": 4.0, "all methods": {"on_each_member's_sign": {"agree": 4, "disagree": 0}, "on_each_pair's_order": {"agree": 6, "disagree": 0}}, "PBE0-D3(BJ) against ωB97M-V": {"on_each_member's_sign": {"agree": 4, "disagree": 0}, "on_each_pair's_order": {"agree": 6, "disagree": 0}, "mean_difference": 3.85, "mean_absolute_difference_as_percent_of_the_mean_size": 4.5, "mean_absolute_difference_in_changes_between_members_as_percent_of_their_mean_size": 7.7}, "r²SCAN-D4 against ωB97M-V": {"on_each_member's_sign": {"agree": 4, "disagree": 0}, "on_each_pair's_order": {"agree": 6, "disagree": 0}, "mean_difference": -1.93, "mean_absolute_difference_as_percent_of_the_mean_size": 4.1, "mean_absolute_difference_in_changes_between_members_as_percent_of_their_mean_size": 10.3}, "LC-ωPBE-D3(BJ) against ωB97M-V": {"on_each_member's_sign": {"agree": 4, "disagree": 0}, "on_each_pair's_order": {"agree": 6, "disagree": 0}, "mean_difference": 20.8, "mean_absolute_difference_as_percent_of_the_mean_size": 24.5, "mean_absolute_difference_in_changes_between_members_as_percent_of_their_mean_size": 6.7}, "ωB97M-V in C-PCM against ωB97M-V": {"on_each_member's_sign": {"agree": 4, "disagree": 0}, "on_each_pair's_order": {"agree": 6, "disagree": 0}, "mean_difference": -3.18, "mean_absolute_difference_as_percent_of_the_mean_size": 3.7, "mean_absolute_difference_in_changes_between_members_as_percent_of_their_mean_size": 3.9}, "CCSD(T) against ωB97M-V": {"on_each_member's_sign": {"agree": 2, "disagree": 0}, "on_each_pair's_order": {"agree": 1, "disagree": 0}, "mean_difference": 7.7, "mean_absolute_difference_as_percent_of_the_mean_size": 8.5, "mean_absolute_difference_in_changes_between_members_as_percent_of_their_mean_size": 5.6}}}, {"quantity": "the path's highest free energy above the separate reactants at 25 °C, in kJ/mol", "methods_and_checks": ["Each cluster is a free molecule, whose name gives the bond that breaks after a dash, or as atoms 1 and 2 of its SMILES, and one step's rate isn't a film's etch rate. The functionals' values are def2-TZVPD single points by PySCF 2.15.1, in SMD water unless another continuum is named, on B3LYP-D4's structures, which a learned potential proposed, and with B3LYP-D4's vibrations. Any CCSD(T) is Psi4 1.11's DLPNO, with MP2's correction to the basis limit and ωB97M-V's solvation. The separate reactants are the cluster alone, and the etchant with its waters, each at 1 mol/L but for water, which is pure. Every method's barrier is along the path whose top is the lowest found by ωB97M-V, though it may start from a minimum beside that path, and every method's highest free energy is on that same path, which needn't be the lowest by the other methods. These calculations missed their check against measurements. ωB97M-V's barriers are 13 kJ/mol (17%) off on average for molecules in water, and order 49 of 53 clearly different pairs rightly, but its differences are about as far off as the measured ones are large. Against films' etch rates it's 27 kJ/mol (30%) off for Si, Ge and their compounds, and 44 (54%) too low for metals' oxides. It orders only 24 of 35 clear pairs of films rightly, and wrongly makes nitride faster than silica in dilute HF, and Ge slower than Si in H₂O₂.", "The continuum alone hydrates a small ion too weakly, so with few waters the separate reactants lie too high, by tens of kJ/mol where there are none, and the levels above them are too low. The barrier can still be much higher, with so little water to carry a proton or hydrate the group that leaves."], "members": [{"member": "Si(SiH₃)(OH)₂–SiH₃", "ωB97M-V": 51.7, "PBE0-D3(BJ)": 58.5, "r²SCAN-D4": 53.1, "LC-ωPBE-D3(BJ)": 77.1, "CCSD(T)": 57.2, "ωB97M-V in C-PCM": 47.8}, {"member": "Si(GeH₃)(OH)₂–GeH₃", "ωB97M-V": 45.2, "PBE0-D3(BJ)": 51.6, "r²SCAN-D4": 43.6, "LC-ωPBE-D3(BJ)": 64.2, "ωB97M-V in C-PCM": 43.6}, {"member": "Ge(SiH₃)(OH)₂–SiH₃", "ωB97M-V": 129.8, "PBE0-D3(BJ)": 131.9, "r²SCAN-D4": 127.1, "LC-ωPBE-D3(BJ)": 149.9, "CCSD(T)": 139.7, "ωB97M-V in C-PCM": 124.7}, {"member": "Ge(GeH₃)(OH)₂–GeH₃", "ωB97M-V": 112.8, "PBE0-D3(BJ)": 112.9, "r²SCAN-D4": 105.7, "LC-ωPBE-D3(BJ)": 131.5, "ωB97M-V in C-PCM": 110.7}], "agreement": {"margin": 4.0, "all methods": {"on_each_member's_sign": {"agree": 4, "disagree": 0}, "on_each_pair's_order": {"agree": 6, "disagree": 0}}, "PBE0-D3(BJ) against ωB97M-V": {"on_each_member's_sign": {"agree": 4, "disagree": 0}, "on_each_pair's_order": {"agree": 6, "disagree": 0}, "mean_difference": 3.85, "mean_absolute_difference_as_percent_of_the_mean_size": 4.5, "mean_absolute_difference_in_changes_between_members_as_percent_of_their_mean_size": 7.7}, "r²SCAN-D4 against ωB97M-V": {"on_each_member's_sign": {"agree": 4, "disagree": 0}, "on_each_pair's_order": {"agree": 6, "disagree": 0}, "mean_difference": -2.5, "mean_absolute_difference_as_percent_of_the_mean_size": 3.8, "mean_absolute_difference_in_changes_between_members_as_percent_of_their_mean_size": 8.4}, "LC-ωPBE-D3(BJ) against ωB97M-V": {"on_each_member's_sign": {"agree": 4, "disagree": 0}, "on_each_pair's_order": {"agree": 6, "disagree": 0}, "mean_difference": 20.8, "mean_absolute_difference_as_percent_of_the_mean_size": 24.5, "mean_absolute_difference_in_changes_between_members_as_percent_of_their_mean_size": 6.7}, "ωB97M-V in C-PCM against ωB97M-V": {"on_each_member's_sign": {"agree": 4, "disagree": 0}, "on_each_pair's_order": {"agree": 6, "disagree": 0}, "mean_difference": -3.18, "mean_absolute_difference_as_percent_of_the_mean_size": 3.7, "mean_absolute_difference_in_changes_between_members_as_percent_of_their_mean_size": 3.9}, "CCSD(T) against ωB97M-V": {"on_each_member's_sign": {"agree": 2, "disagree": 0}, "on_each_pair's_order": {"agree": 1, "disagree": 0}, "mean_difference": 7.7, "mean_absolute_difference_as_percent_of_the_mean_size": 8.5, "mean_absolute_difference_in_changes_between_members_as_percent_of_their_mean_size": 5.6}}}]}